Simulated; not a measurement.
{"title": "Ordered monolayers of R–COOH (R = phenyl) on bare Ag(111)", "method": "Plane-wave PAW DFT in VASP 6.6.1, at 0 K with no vibrations. rev-vdW-DF2 relaxed the structures, and r²SCAN+rVV10, optB88-vdW and BEEF-vdW are single points on those. The three vdW-DFs use VASP's recommended PAW datasets at 500 eV, and r²SCAN+rVV10 harder ones at 600 eV. The single points have real-space projectors, a dipole correction and on a metal a finer mesh of k-points than the relaxations. Smearing is Gaussian, of 0.15 eV on a metal and otherwise 0.03, and energies are extrapolated to none. At each density, rigid molecules with extended chains were packed from random starts, the learned potential PET-MAD-S with D3 relaxed and varied the best of those, and DFT relaxed the lowest few. The free molecule is the lowest of up to four conformers, with its chain extended.", "known_errors": "This kind of calculation missed our marks against measured monolayers, each of which was compared at its measured density, or else at the one with the lowest energy per molecule. For 33 layers the change of work function was off by 0.5 to 0.6 eV (69 to 87%, by the functional), mostly too negative, which is about as poor as guessing one value. Only 8 of those were measured from a clean face, and there rev-vdW-DF2 was off by 0.4 eV (56%). The tilts of 22 were off by 23° (109%), mostly too large. The thicknesses of 13 were off by 18%, and the densities of 18 by 19%, both mostly too small. The energies are unchecked. A second, harder search of 55 random layers found a packing over 0.1 eV lower for 3 of them, by up to 0.3 eV (16%). It moved their changes of work function, which depend strongly on the packing, by about 0.14 eV (12%) on average, and by up to 1.6 eV. Finer k-points moved 16 layers' energies by at most 0.02 eV (0.3% on average). The layer is a perfect crystal with at most three molecules in its cell, on a flat face. So small a cell can space the heads unevenly, which overstates a layer's crowding. A real layer has disordered chains, domains and pinholes, and may rebuild the face, as thiolates do on Cu, Ag and Au by binding adatoms. The search started from the stated form of the head, with acidic protons free to move, so another form may be lower. No barrier to forming the layer, or to its falling apart, was calculated. The energies leave out the entropy that a gas loses on binding, and any solvent, so they don't by themselves say which density forms. ", "face": {"name": "bare Ag(111)", "made": "The slab was cut from the bulk crystal, with 4 atomic layers. The lowest 2 are held at the bulk's places. It keeps the lattice constants of r²SCAN+rVV10, and was relaxed again in each layer's own cell."}, "molecule": {"formula": "C₇H₆O₂", "smiles": "OC(=O)c1ccccc1", "R": "phenyl"}, "equation": "R–COOH → RCOO* + ½ H₂", "notation": "* marks what is on the face, and a negative energy is downhill from the clean face and the gas. A tilt is from the face's normal, and the thickness runs from the clean face's highest atom to each molecule's highest, both other than H, and is averaged over the cell's molecules. The change of work function is that of the vacuum level over the face, against that under the slab.", "layers": [{"molecules_per_nm²": 4.63, "area_per_molecule_Å²": 21.6, "molecules_in_the_cell": 2, "k_points": "5×8", "energy_of_the_equation_per_molecule_eV": {"rev-vdW-DF2": -0.66, "r²SCAN+rVV10": -0.92, "optB88-vdW": -0.92, "BEEF-vdW": -0.41}, "energy_per_area_in_rev-vdW-DF2_eV_per_nm²": -3.1, "change_of_work_function_eV": {"rev-vdW-DF2": -0.79, "r²SCAN+rVV10": -0.72, "optB88-vdW": -0.75, "BEEF-vdW": -0.57}, "work_function_of_the_clean_slab_eV": {"rev-vdW-DF2": 4.78, "r²SCAN+rVV10": 4.53, "optB88-vdW": 4.79, "BEEF-vdW": 4.65}, "tilt_of_each_tail_degrees": [12, 12], "thickness_Å": 6.8, "each_molecule's_bonds_to_the_face_Å": ["O–Ag 2.26, O–Ag 2.38, O–Ag 2.39", "O–Ag 2.26, O–Ag 2.38, O–Ag 2.40"], "packings_relaxed_with_the_potential": 80, "DFT's_other_packings_above_it_eV_per_molecule": [0.02, 0.06]}, {"molecules_per_nm²": 3.97, "area_per_molecule_Å²": 25.2, "molecules_in_the_cell": 2, "k_points": "6×6", "energy_of_the_equation_per_molecule_eV": {"rev-vdW-DF2": -0.57, "r²SCAN+rVV10": -0.81, "optB88-vdW": -0.8, "BEEF-vdW": -0.32}, "energy_per_area_in_rev-vdW-DF2_eV_per_nm²": -2.3, "change_of_work_function_eV": {"rev-vdW-DF2": -0.57, "r²SCAN+rVV10": -0.5, "optB88-vdW": -0.56, "BEEF-vdW": -0.35}, "work_function_of_the_clean_slab_eV": {"rev-vdW-DF2": 4.78, "r²SCAN+rVV10": 4.53, "optB88-vdW": 4.8, "BEEF-vdW": 4.64}, "tilt_of_each_tail_degrees": [18, 22], "thickness_Å": 6.7, "each_molecule's_bonds_to_the_face_Å": ["O–Ag 2.22, O–Ag 2.26", "O–Ag 2.26, O–Ag 2.40, O–Ag 2.40"], "packings_relaxed_with_the_potential": 80, "DFT's_other_packings_above_it_eV_per_molecule": [0.01, 0.01]}, {"molecules_per_nm²": 3.47, "area_per_molecule_Å²": 28.8, "molecules_in_the_cell": 1, "k_points": "8×8", "energy_of_the_equation_per_molecule_eV": {"rev-vdW-DF2": -0.48, "r²SCAN+rVV10": -0.72, "optB88-vdW": -0.69, "BEEF-vdW": -0.31}, "energy_per_area_in_rev-vdW-DF2_eV_per_nm²": -1.7, "change_of_work_function_eV": {"rev-vdW-DF2": -0.61, "r²SCAN+rVV10": -0.56, "optB88-vdW": -0.58, "BEEF-vdW": -0.41}, "work_function_of_the_clean_slab_eV": {"rev-vdW-DF2": 4.76, "r²SCAN+rVV10": 4.51, "optB88-vdW": 4.77, "BEEF-vdW": 4.63}, "tilt_of_each_tail_degrees": [22], "thickness_Å": 6.6, "each_molecule's_bonds_to_the_face_Å": ["O–Ag 2.26, O–Ag 2.38, O–Ag 2.43"], "packings_relaxed_with_the_potential": 62, "DFT's_other_packings_above_it_eV_per_molecule": [0.0, 0.06]}], "between_the_densities": {"molecules_per_nm²_with_the_lowest_energy_per_molecule": {"rev-vdW-DF2": 4.63, "r²SCAN+rVV10": 4.63, "optB88-vdW": 4.63, "BEEF-vdW": 4.63}, "one_density_is_within_0.05_eV_of_the_lowest_in_every_method": true, "energy_of_each_added_molecule_eV": {"from 3.47 to 3.97 per nm²": {"rev-vdW-DF2": -1.2, "r²SCAN+rVV10": -1.4, "optB88-vdW": -1.6, "BEEF-vdW": -0.4}, "from 3.97 to 4.63 per nm²": {"rev-vdW-DF2": -1.2, "r²SCAN+rVV10": -1.6, "optB88-vdW": -1.6, "BEEF-vdW": -0.9}}, "note": "An added molecule's energy is a small difference between two layers, which magnifies their errors several times."}, "structure_of_one_layer": {"molecules_per_nm²": 4.63, "cell_Å": [[-8.648, 0.0, 0.0], [0.0, -4.993, 0.0], [0.0, 0.0, 36.0]], "atoms_Å": ["Ag -2.88 -3.33 1.00 held", "Ag -1.44 -4.16 3.35 held", "Ag -0.01 -5.00 5.74", "Ag -7.20 -0.88 8.06", "Ag 0.00 -3.33 1.00 held", "Ag -7.21 -4.16 3.35 held", "Ag -5.75 -5.02 5.72", "Ag -4.32 -0.87 8.04", "Ag -1.44 -0.83 1.00 held", "Ag 0.00 -1.66 3.35 held", "Ag -7.21 -2.50 5.72", "Ag -5.77 -3.37 8.04", "Ag -5.77 -3.33 1.00 held", "Ag -4.32 -4.16 3.35 held", "Ag -2.88 -5.00 5.72", "Ag -1.43 -0.80 8.08", "Ag -7.21 -0.83 1.00 held", "Ag -5.77 -1.66 3.35 held", "Ag -4.34 -2.52 5.72", "Ag -2.89 -3.38 8.06", "Ag -4.32 -0.83 1.00 held", "Ag -2.88 -1.66 3.35 held", "Ag -1.43 -2.50 5.74", "Ag -0.02 -3.30 8.08", "O -1.79 -5.81 10.31", "C -2.72 -6.57 10.71", "O -3.61 -7.12 9.95", "C -2.81 -6.87 12.17", "C -2.05 -6.13 13.09", "C -2.12 -6.41 14.45", "C -2.94 -7.45 14.90", "C -3.70 -8.20 13.99", "C -3.64 -7.91 12.63", "H -1.41 -5.33 12.72", "H -1.54 -5.82 15.16", "H -3.00 -7.69 15.97", "H -4.33 -9.02 14.34", "H -4.23 -8.48 11.90", "O -6.48 -4.63 9.95", "C -7.37 -4.07 10.71", "O -8.30 -3.31 10.31", "C -7.28 -4.37 12.17", "C -6.45 -5.41 12.63", "C -6.40 -5.71 13.99", "C -7.15 -4.96 14.90", "C -7.96 -3.91 14.45", "C -8.04 -3.63 13.09", "H -5.87 -5.99 11.91", "H -5.77 -6.53 14.34", "H -7.10 -5.19 15.97", "H -8.55 -3.32 15.16", "H -8.68 -2.82 12.72"]}, "run_times": ["rev-vdW-DF2 relaxation of a molecule in VASP, with the learned potential PET-MAD-S choosing the steps (15 atoms): 346 s on 32 vCPUs (AMD EPYC).", "single points of a molecule in VASP, in rev-vdW-DF2, optB88-vdW, BEEF-vdW (15 atoms): 244 s on 32 vCPUs (AMD EPYC).", "single points of a molecule in VASP, in r²SCAN+rVV10 (15 atoms): 182 s on 32 vCPUs (AMD EPYC).", "rev-vdW-DF2 relaxation of a molecule in VASP, with the learned potential PET-MAD-S choosing the steps (2 atoms): 160 s on 8 vCPUs (AMD EPYC).", "single points of a molecule in VASP, in rev-vdW-DF2, optB88-vdW, BEEF-vdW (2 atoms): 206 s on 8 vCPUs (AMD EPYC).", "single points of a molecule in VASP, in r²SCAN+rVV10 (2 atoms): 183 s on 8 vCPUs (AMD EPYC).", "search over packings with the learned potential PET-MAD-S and D3, 2 runs (52 to 56 atoms): 309 to 325 s each on 32 vCPUs (AMD EPYC).", "rev-vdW-DF2 relaxation in VASP, with the learned potential PET-MAD-S choosing the steps, 6 runs (52 to 56 atoms): 642 to 1,902 s each on 32 vCPUs (AMD EPYC, Intel Xeon).", "rev-vdW-DF2 relaxation in VASP, with the learned potential PET-MAD-S choosing the steps, 12 runs (16 to 30 atoms): 338 to 1,587 s each on 16 vCPUs (AMD EPYC, Intel Xeon).", "single points in VASP, in rev-vdW-DF2, optB88-vdW, BEEF-vdW, 4 runs (52 to 56 atoms): 1,297 to 2,167 s each on 32 vCPUs (AMD EPYC, Intel Xeon).", "single points in VASP, in rev-vdW-DF2, optB88-vdW, BEEF-vdW, 8 runs (16 to 30 atoms): 820 to 2,401 s each on 16 vCPUs (AMD EPYC, Intel Xeon).", "single points in VASP, in r²SCAN+rVV10, 6 runs (16 to 56 atoms): 1,669 to 4,228 s each on 32 vCPUs (AMD EPYC, Intel Xeon).", "single points in VASP, in rev-vdW-DF2, with spin, 2 runs (52 to 56 atoms): 536 to 700 s each on 32 vCPUs (AMD EPYC).", "search over packings with the learned potential PET-MAD-S and D3 (30 atoms): 174 s on 16 vCPUs (AMD EPYC).", "single points in VASP, in rev-vdW-DF2, with spin (30 atoms): 676 s on 16 vCPUs (AMD EPYC)."]}